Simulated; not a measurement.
{"property": "nucleation of a metal on a surface: a small cluster, flat against heaped", "metal": "Mo", "atoms": 2, "substrate": "α-cristobalite SiO₂(101) with 4.9 F per nm²", "series": ["Mo clusters on α-cristobalite SiO₂(101) with 4.9 F per nm², by the number of atoms", "Clusters of 2 atoms on α-cristobalite SiO₂(101) with 4.9 F per nm², by the metal", "Clusters of 2 Mo atoms, by the substrate"], "slab": "The slab was cut from the bulk crystal, with two sheets of tetrahedra. Its lowest layers are held at the bulk's places, and their cut bonds are capped with H. Its top was annealed with the learned potential PET-MAD-S 1.6, and r²SCAN+rVV10 then chose among several forms. Its cell has 104 atoms.", "method": "Plane-wave PAW DFT, with a dipole correction, a 2×2 k-mesh and 0.03 eV of Gaussian smearing, from which the energies are extrapolated to none. r²SCAN+rVV10 (cutoff 570 eV) chose the structures. PBEsol (510 eV) and rev-vdW-DF2 (510 eV) relaxed those again wherever they give a value, with no wider search. All are on r²SCAN+rVV10's lattice. HSE06+D3(BJ) (510 eV) gives single points on r²SCAN+rVV10's structures. In the DFT code each final energy had a search for lower electronic states with collinear spins, which doesn't try every magnetic order. There is no spin–orbit, zero-point or thermal term, and no vibrations were calculated. The free atom is in each method's lowest state, which needn't be the real atom's.", "search": "The learned potentials PET-MAD-S v1.6.0 and PET-OMat-S v1.0.0 (with D3) and a third one relaxed 350 random, grown and altered starts, and any that split or came within 4.3 Å of its periodic image was dropped. r²SCAN+rVV10 at 450 eV on a 1×1 k-mesh shifted off Γ began to relax 15 of their low structures, and went on with 8, of which 4 had the full settings. A potential also chose some of the relaxations' steps, but every structure here ends on DFT's own forces (at most 0.06 eV/Å, or 0.08 in the other relaxed methods).", "definitions": "A cluster is heaped if an atom sits on top of others, or stands over 1.2 Å above one and clearly further from the slab, so an upright one counts. Any other is called flat, and can be tilted, puckered or even three-dimensional. Either may be a saddle. One under which a bond of the slab has parted counts apart, as reacted. Reactions, alloying and defects weren't searched for. But for their difference, the energies are of the lower of flat and heaped, and a positive binding is a gain.", "known_errors": "This method missed our own marks against measurements. In r²SCAN+rVV10, dimers' binding on metals had a median error of 47% (0.09 eV; always guessing the measured median gives 34%), too strong in 6 of 14, with the right sign in 10 of 11 changes over 0.1 eV. Lone atoms' binding, nearly all on metals, had a median error of 26% (0.53 eV; always guessing the measured median gives 15%), too strong in 21 of 26, with the right sign in 48 of 62 changes over 0.1 eV. Whether the flat cluster of six is the lower gave the observed wetting in 50 of 59 pairs, and wrongly said 'wets' in 9 and 'does not wet' in 0, while guessing that metals alone are wetted gets 50. No nitride, silica or passivated face was among these. A search of twice the effort from another seed, on 25 random pairs of this sort, ended over 0.1 eV lower for 8 of 129 structures and as much higher for 1 (by at most 1.2 eV, or 11% of that one's binding against free atoms). It found 6 forms that the first hadn't, and missed 3. With a denser mesh (and a metal one layer thicker) or a wider sheet, the binding per atom of 12 clusters of four against free atoms moved by at most 0.09 eV (2%). Heaped less flat moved by at most 0.11 eV (10% of its mean size), but for one case whose new search missed the lowest heap, by 2.0 eV.", "doubts": ["Some of these results are doubtful; see the notes after them."], "energies_eV": {"heaped less flat, for the whole cluster (positive if flat is lower)": {"r²SCAN+rVV10": 0.12, "PBEsol": 0.08, "HSE06+D3(BJ)": 0.13}, "binding per atom, against lone adatoms": {"r²SCAN+rVV10": 1.28, "PBEsol": 2.33, "rev-vdW-DF2": 2.19, "HSE06+D3(BJ)": 1.14}, "binding of the last atom, against a lone adatom": {"r²SCAN+rVV10": 2.55, "PBEsol": 4.65, "rev-vdW-DF2": 4.37, "HSE06+D3(BJ)": 2.28}, "energy per atom over the bulk metal": {"r²SCAN+rVV10": 4.5, "PBEsol": 4.74, "rev-vdW-DF2": 4.38}, "binding per atom, against free atoms": {"r²SCAN+rVV10": 1.48, "PBEsol": 2.38, "rev-vdW-DF2": 2.38, "HSE06+D3(BJ)": 1.47}}, "agreement_on_the_sign": {"heaped less flat, for the whole cluster (positive if flat is lower)": "all 3 methods agree", "binding per atom, against lone adatoms": "all 4 methods agree"}, "changes_of_form": ["In rev-vdW-DF2 the heaped cluster became flat."], "structures_in_r²SCAN+rVV10": {"surface_cell_ang": [[12.86, 0.0], [-2.05, 12.69]], "flat": {"shape": "a line", "raised_atoms": 0, "distances_between_neighbours_ang": [2.01], "each_atom's_nearest_in_the_slab_ang": ["F 2.77", "F 3.40"], "heights_over_the_clean_slab's_highest_atom_but_H_ang": [1.76, 1.46], "largest_move_of_a_slab_atom_but_H_ang": 0.09, "bader_charge_e": 0.14, "atoms'_Hirshfeld_moments_muB": [2.6, -2.6], "moment_of_the_cell_muB": 0.0, "highest_filled_and_lowest_empty_level_on_the_mesh_from_the_vacuum_eV": [-4.67, -2.43], "binding_within_the_cluster_lifted_off_and_frozen_eV": 2.59, "binding_of_that_frozen_cluster_to_the_slab_eV": 0.38, "distance_to_its_periodic_image_ang": 11.7, "atoms_from_its_middle_ang": ["Mo 0.64 0.76 0.15", "Mo -0.64 -0.76 -0.15"], "nearest_slab_atoms_ang": ["F 1.83 1.85 -2.10"]}, "heaped": {"shape": "a line", "raised_atoms": 1, "distances_between_neighbours_ang": [2.0], "each_atom's_nearest_in_the_slab_ang": ["F 4.37", "O 3.09, F 3.43, F 3.45"], "heights_over_the_clean_slab's_highest_atom_but_H_ang": [2.81, 1.22], "largest_move_of_a_slab_atom_but_H_ang": 0.04, "bader_charge_e": 0.11, "atoms'_Hirshfeld_moments_muB": [2.7, -2.6], "moment_of_the_cell_muB": 0.0, "highest_filled_and_lowest_empty_level_on_the_mesh_from_the_vacuum_eV": [-4.68, -2.48], "binding_within_the_cluster_lifted_off_and_frozen_eV": 2.59, "binding_of_that_frozen_cluster_to_the_slab_eV": 0.26, "distance_to_its_periodic_image_ang": 11.8, "atoms_from_its_middle_ang": ["Mo -0.23 0.56 0.80", "Mo 0.23 -0.56 -0.80"], "nearest_slab_atoms_ang": ["O -1.31 0.00 -3.42", "F 2.71 1.10 -2.49", "F -2.83 -1.53 -2.04"]}}, "states_in_HSE06+D3(BJ)": {"flat": {"moment_of_the_cell_muB": 0.0, "highest_filled_and_lowest_empty_level_on_the_mesh_from_the_vacuum_eV": [-4.7, -2.18]}, "heaped": {"moment_of_the_cell_muB": 0.0, "highest_filled_and_lowest_empty_level_on_the_mesh_from_the_vacuum_eV": [-4.72, -2.29]}, "clean slab": {"band_edges_from_the_vacuum_on_a_2x2_mesh_through_Gamma_eV": [-10.29, -2.06]}, "D3's_part_of_heaped_less_flat_which_can_jump_with_coordination_eV": 0.08}, "lone_adatom": {"binding_against_the_free_atom_eV": {"r²SCAN+rVV10": 0.21, "PBEsol": 0.06, "rev-vdW-DF2": 0.2, "HSE06+D3(BJ)": 0.33}, "in_r²SCAN+rVV10": {"each_atom's_nearest_in_the_slab_ang": ["F 3.57"], "heights_over_the_clean_slab's_highest_atom_but_H_ang": [1.33], "largest_move_of_a_slab_atom_but_H_ang": 0.03, "bader_charge_e": 0.09, "atoms'_Hirshfeld_moments_muB": [5.8], "moment_of_the_cell_muB": 6.0, "highest_filled_and_lowest_empty_level_on_the_mesh_from_the_vacuum_eV": [-4.95, -2.34]}}, "free_atom's_unpaired_electrons": {"r²SCAN+rVV10": 6.0, "PBEsol": 6.0, "rev-vdW-DF2": 6.0, "HSE06+D3(BJ)": 6.0}, "bulk_metal_cohesive_energy_eV": {"r²SCAN+rVV10": 5.99, "PBEsol": 7.12, "rev-vdW-DF2": 6.76}, "clean_slab_in_r²SCAN+rVV10": {"band_edges_from_the_vacuum_on_a_2x2_mesh_through_Gamma_eV": [-9.39, -2.32]}, "notes_on_the_results": {"doubts": ["With 1 Mo a reacted structure lies lower in r²SCAN+rVV10, so the intact ones that the energies use are only metastable."]}, "run_times": ["relaxations with a learned potential, and not DFT, 6 runs (105 to 106 atoms): 1 to 8 s each on one shared H100.", "search for a cluster's structures on the learned potential PET-MAD-S v1.6.0, 2 runs (105 to 106 atoms): 435 to 738 s each on 8 vCPUs (AMD EPYC).", "search for a cluster's structures on the learned potential PET-OMat-S v1.0.0, 2 runs (105 to 106 atoms): 199 to 500 s each on 8 vCPUs (AMD EPYC, Intel Xeon).", "r²SCAN+rVV10 points of a first look at a cluster, in the DFT code, 11 runs (105 to 106 atoms): 147 to 458 s each on 8 vCPUs (AMD EPYC).", "r²SCAN+rVV10 points of a first look at a cluster (first steps chosen on PET-MAD-S v1.6.0, corrected to them), in the DFT code, 7 runs (105 to 106 atoms): 175 to 413 s each on 8 vCPUs (AMD EPYC).", "r²SCAN+rVV10 points of a first look at a cluster (first steps chosen on PET-OMat-S v1.0.0, corrected to them), in the DFT code, 7 runs (105 to 106 atoms): 174 to 328 s each on 8 vCPUs (AMD EPYC).", "r²SCAN+rVV10 points that relax a cluster, in the DFT code, 9 runs (105 to 106 atoms): 168 to 918 s each on 8 vCPUs (AMD EPYC).", "r²SCAN+rVV10 points that relax a cluster (first steps chosen on PET-MAD-S v1.6.0, corrected to them), in the DFT code, 2 runs (106 atoms): 400 to 774 s each on 8 vCPUs (AMD EPYC).", "r²SCAN+rVV10 points that relax a cluster, with the search for lower states, in the DFT code, 7 runs (105 to 106 atoms): 241 to 1,300 s each on 16 vCPUs (AMD EPYC).", "PBEsol points that relax a cluster, with the search for lower states, in the DFT code, 3 runs (105 to 106 atoms): 115 to 615 s each on 16 vCPUs (AMD EPYC).", "rev-vdW-DF2 points that relax a cluster, with the search for lower states, in the DFT code, 4 runs (105 to 106 atoms): 159 to 1,623 s each on 16 vCPUs (AMD EPYC).", "HSE06+D3(BJ) single point of a cluster on its slab, with the search for lower states, in the DFT code (106 atoms): 40 s on one H200.", "r²SCAN+rVV10 single points of a cluster lifted off its slab, with the search for lower states, in the DFT code, 2 runs (2 atoms): 86 to 141 s each on 8 vCPUs (AMD EPYC).", "HSE06+D3(BJ) single point of a cluster on its slab, with the search for lower states, in the DFT code, 2 runs (105 to 106 atoms): 45 to 49 s each on one H100.", "r²SCAN+rVV10 relaxation of a clean slab (104 atoms): 128 s on 16 vCPUs (AMD EPYC).", "test of whether clusters break a slab's bonds, on the learned potential PET-MAD-S v1.6.0 (108 atoms): 231 s on 4 vCPUs (AMD EPYC).", "test of whether clusters break a slab's bonds, on the learned potential PET-OMat-S v1.0.0 (108 atoms): 164 s on 4 vCPUs (AMD EPYC).", "drawing of a cluster's random starts, 14 runs (105 to 110 atoms): 1 to 2 s each on 4 vCPUs (AMD EPYC).", "r²SCAN+rVV10 points that relax a cluster (first steps chosen on PET-OMat-S v1.0.0, corrected to them), in the DFT code, 2 runs (105 atoms): 456 to 686 s each on 8 vCPUs (AMD EPYC).", "PBEsol relaxation of a clean slab, 2 runs (104 atoms): 28 to 77 s each on 16 vCPUs (AMD EPYC).", "rev-vdW-DF2 relaxation of a clean slab, 2 runs (104 atoms): 52 to 108 s each on 16 vCPUs (AMD EPYC).", "r²SCAN+rVV10 single point of a clean slab, with the search for lower states, in the DFT code (104 atoms): 101 s on 16 vCPUs (AMD EPYC).", "r²SCAN+rVV10 states of a free atom in the DFT code (1 atoms): 34 s on 8 vCPUs (AMD EPYC).", "r²SCAN+rVV10 relaxation of a bulk metal in the DFT code (1 atoms): 11 s on 8 vCPUs (AMD EPYC).", "r²SCAN+rVV10 single point of a clean slab, for its band edges, in the DFT code (104 atoms): 9 s on one H200.", "PBEsol single point of a clean slab, with the search for lower states, in the DFT code (104 atoms): 59 s on 16 vCPUs (AMD EPYC).", "PBEsol states of a free atom in the DFT code (1 atoms): 13 s on 8 vCPUs (AMD EPYC).", "PBEsol relaxation of a bulk metal in the DFT code (1 atoms): 8 s on 8 vCPUs (AMD EPYC).", "rev-vdW-DF2 single point of a clean slab, with the search for lower states, in the DFT code (104 atoms): 75 s on 16 vCPUs (AMD EPYC).", "rev-vdW-DF2 states of a free atom in the DFT code (1 atoms): 24 s on 8 vCPUs (AMD EPYC).", "rev-vdW-DF2 relaxation of a bulk metal in the DFT code (1 atoms): 8 s on 8 vCPUs (AMD EPYC).", "HSE06+D3(BJ) single point of a clean slab, with the search for lower states, in the DFT code (104 atoms): 43 s on one H200.", "HSE06+D3(BJ) states of a free atom in the DFT code (1 atoms): 25 s on 8 vCPUs (AMD EPYC).", "HSE06+D3(BJ) single point of a clean slab, for its band edges, in the DFT code (104 atoms): 10 s on one H100."]}